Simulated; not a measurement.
{"formula": "Sc2MnC3", "space_group": "Pbam", "property": "Bader charges", "method": {"name": "r²SCAN, with Bader's analysis of the density", "program": "our DFT code", "known_error": "In our tests on over 100 crystals, our DFT code's and VASP's mean charges of an element differed by 0.01 e in the median, and by about 0.3 e at most, in perchlorates, where our DFT code's match a calculation with all the electrons."}, "notes": ["Sites are numbered by element in the order of the structure's list, and are given only where an element's atoms differ by 0.05 e or more.", "A Bader charge is not an oxidation state: in a salt it's usually smaller, and in an alloy it also counts how the atoms share the space.", "Our own script averages the atoms' charges, and gives any maximum of the density on a bond between two like atoms of a non-metal or metalloid to those atoms.", "Electrons between the atoms, as in an electride, count as an atom's unless the density has a maximum there.", "The remaining notes are on the crystal's structure and ground state.", "r²SCAN can give a metal moments that are too large, or that the real one lacks, and can choose the wrong order."], "caution": "The crystal's structure or ground state is in some doubt; see the notes after the results.", "values": {"mean_charges_e": {"Sc": 1.71, "Mn": 0.89, "C": -1.44}, "charges_of_unlike_sites_e": {"Sc1": 1.76, "Sc2": 1.71, "Sc3": 1.68, "C1": -1.84, "C2": -1.2, "C3": -1.27}, "mean_basin_volumes_Å3": {"Sc": 9.4, "Mn": 9.9, "C": 12.8}}, "structure": {"cell": {"a": 5.813, "b": 14.007, "c": 3.301}, "sites": [["Sc", "2a", 0, 0, 0], ["Sc", "2d", 0, 0.5, 0.5], ["Sc", "4g", 0.1127, 0.3113, 0], ["Mn", "4h", 0.2, 0.1556, 0.5], ["C", "4g", 0.1802, 0.5896, 0], ["C", "4h", 0.1116, 0.7807, 0.5], ["C", "4h", 0.1461, 0.882, 0.5]], "relaxed_in": "r²SCAN", "starting_structure": "a guess, made by putting other elements into another crystal's structure, and relaxing or resizing it with learned potentials"}, "ground_state": {"method": "r²SCAN", "program": "our DFT code", "energy_above_hull_meV_per_atom": 24, "magnetic_order": "antiferromagnetic"}, "notes_on_the_results": {"notes": ["The remaining notes are on the crystal's structure and ground state.", "In its magnetic order, a distortion shifts atoms by up to 0.01 Å, which is averaged out in the structure that is given."]}, "run_times": {"this_property": ["Our DFT code, r²SCAN single point with Bader charges (48 atoms, 240 k-points, spin-polarised): 2.0 min on 16 vCPUs (AMD EPYC)."]}}